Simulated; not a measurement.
{"formula": "Sr3Si2B6O16", "space_group": "P-1", "property": "orbital make-up of the electronic states", "method": {"name": "r²SCAN, with Löwdin's projections of the states", "program": "our DFT code", "known_error": "In our tests on 61 crystals, our DFT code and VASP agreed within 0.05 eV on a centre and 1 point on a share nine times in ten, but another choice of orbitals often changes a share by 10 to 60% of itself, and typically moves a centre by 0.1 eV, or by 0.3 for an early metal's d and 0.7 for a metal's p."}, "notes": ["Our DFT code projects the states on free atoms' orbitals, made orthogonal by Löwdin's method, and our own script averages over energy, so counts and shares are approximate.", "A shell's centre is the mean energy of the middle 80% of its filled states, over all its element's atoms, and its marks are the means around their 10% and 90% points. Its count includes its share of the bonds, so a formally empty shell has one too.", "What a shell has below the lowest energy that is counted, as in the 2s bands of N, O and F, is left out, so its count can be short.", "Energies are from the valence-band top, and states are counted down to −12 eV. A shell may have gaps between its marks, so its centre is a mean and needn't be a level. Weight in a distant band can pull a mark far out, and the centre too.", "The shares of the highest filled and the lowest empty state are means over any states that are degenerate with them. Those within 0.3 eV can differ, since a flatter band nearby can outweigh that state.", "The empty d shell of Sr is projected on for the shares, and not for the counts.", "The d shell of Sr is wide enough to take in part of the neighbours' states, so its weight in the filled states can be too high.", "The remaining notes are on the crystal's structure and ground state.", "The gap in r²SCAN is typically 20 to 30% too narrow, by our tests."], "caution": "Some of these results are doubtful; see the notes after them.", "values": {"filled_shells": {"Si 3p": {"electrons_per_atom": 0.9, "centre_eV": -4.93, "lower_mark_eV": -7.4, "upper_mark_eV": -2.0}, "B 2p": {"electrons_per_atom": 1.1, "centre_eV": -5.25, "lower_mark_eV": -7.4, "upper_mark_eV": -2.5}, "O 2p": {"electrons_per_atom": 5.0, "centre_eV": -2.93, "lower_mark_eV": -6.9, "upper_mark_eV": -0.6}}, "shares_within_0.3_eV_of_the_valence_band_top_percent": {"O 2p": 95, "Sr 4d": 3, "the rest": 2}, "shares_within_0.3_eV_of_the_conduction_band_bottom_percent": {"Sr 4d": 14, "O 2p": 5, "B 2p": 4, "Si 3p": 1, "the rest": 77}, "shares_of_the_highest_filled_state_percent": {"O 2p": 96, "Sr 4d": 2, "the rest": 2}, "shares_of_the_lowest_empty_state_percent": {"Sr 4d": 11, "O 2p": 2, "B 2p": 2, "the rest": 85}}, "structure": {"cell": {"a": 4.943, "b": 7.312, "c": 8.329, "alpha": 76.55, "beta": 77.62, "gamma": 89.26}, "sites": [["Sr", "1a", 0, 0, 0], ["Sr", "2i", 0.0981, 0.5931, 0.7495], ["Si", "2i", 0.2894, 0.1855, 0.5538], ["B", "2i", 0.2775, 0.7434, 0.3068], ["B", "2i", 0.4667, 0.0867, 0.246], ["B", "2i", 0.4659, 0.3121, 0.9624], ["O", "2i", 0.0243, 0.3008, 0.6222], ["O", "2i", 0.1903, 0.3229, 0.9865], ["O", "2i", 0.2757, 0.1775, 0.363], ["O", "2i", 0.2866, 0.9794, 0.6822], ["O", "2i", 0.3332, 0.9352, 0.2039], ["O", "2i", 0.3628, 0.6109, 0.1963], ["O", "2i", 0.403, 0.7723, 0.909], ["O", "2i", 0.4226, 0.7069, 0.4483]], "relaxed_in": "r²SCAN", "starting_structure": "a guess, made by putting other elements into another crystal's structure, and relaxing or resizing it with learned potentials"}, "ground_state": {"method": "r²SCAN", "program": "our DFT code", "energy_above_hull_meV_per_atom": 0, "magnetic_order": "none"}, "notes_on_the_results": {"notes": ["The rest of the states lies in shells that aren't named, such as most elements' outer s, or in no orbital, as between the atoms. At the conduction-band bottom it is so large that the named shells are a poor description. Most metals' empty p shells aren't projected on, so their neighbours' counts and shares take in part of that weight."]}, "run_times": {"this_property": ["Our DFT code, r²SCAN single point with density of states, 2 runs (27 atoms, 80 k-points, 672-point k-mesh for the density of states): 71 s to 2.2 min each on 16 vCPUs (AMD EPYC).", "Of these, the runs added for the analysis of the shells (methods run: r²SCAN) used 19 vCPU-minutes.", "Of these, the runs added for the analysis of the band edges (methods run: r²SCAN) used 35 vCPU-minutes.", "A calculation may also rest on runs that weren't added for it."]}}